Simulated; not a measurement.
{"reaction": "TaCl5 + Zn(C2H5)2 → Ta(C2H5)Cl4 + Zn(C2H5)Cl", "what": "Exchange of ligands in the gas: Cl on Ta changes places with C2H5 on the Zn of Zn(C2H5)2.", "about": "One reaction of two uncharged molecules in the gas. The first is a precursor for atomic layer or chemical vapour deposition, a fragment of one or the product of its earlier exchanges, and the other a co-reactant, etchant, by-product or radical that it may meet. Such reactions run where doses overlap, and are only analogues of those on a surface. The reaction was listed by rule, so the same pair may react faster in another way, and its molecules may never have been made. Each is taken as a monomer, though some, such as BH3 and many of Al's, dimerise. Formulas show which atoms are joined, and no multiple bonds.", "method": {"program": "PySCF 2.15.1, in Gaussian basis sets with density fitting. Elements beyond Kr have scalar-relativistic core potentials, and lighter ones no relativity.", "search": "The learned potential OrbMol-v2 searched each molecule's shapes, conformers and spins. It sought the path from random guesses with the bonds half made, and by drawing the free molecules together, and followed each saddle down on both sides. Isomers of one complex are taken to interconvert freely.", "structures": "The lowest few forms of each molecule and the lowest path's saddles were relaxed in ωB97X-D3(BJ), in def2-TZVP with def2-SVP on C and H. So were that path's intermediates, and the reactants' complex and the deepest one where the potential binds them by over 34 kJ/mol, in one whole spin. That functional also gave the harmonic vibrations (by finite differences), the dipoles, the Mayer bond orders and the Hirshfeld charges, whose free atoms are spherical, spin-restricted Hartree–Fock ones.", "energies": "Single points on those structures in def2-TZVPD, with no counterpoise correction. ωB97M-V is the main method, and each molecule has the spin that is lowest in it. Open shells are unrestricted, and so is a singlet saddle, pair's complex or molecule with a partly filled d shell, where ωB97X-D3(BJ) finds that lower. Those states were tested for stability only in that functional, from which the others start. The d⁰ molecules of Cr, Ru and Os were tested too, unless a doubt says otherwise, but are taken as open shells only where all four functionals prefer that by 8 kJ/mol or more, since exact exchange favours it. Other singlet molecules are restricted and untested. r²SCAN has no exact exchange, and usually puts barriers too low. Spin–orbit coupling is left out, but for the levels of free O, OH and halogen atoms, which are from separate first-order PBE0 runs in our DFT code.", "CCSD(T)": "On restricted Hartree–Fock orbitals with a frozen core, in def2-TZVPP, plus MP2's change on going to def2-QZVPP. It isn't extrapolated to a complete basis. Transition metals' outer s and p shells, and the d shells of Ga to Br and In to I, are correlated in these valence bases with no counterpoise correction, which overbinds their saddles and complexes (by up to 26 kJ/mol, or 39%, in a few tests in MP2).", "thermal_terms": "Ideal gases at 1 bar, of rigid rotors with unscaled harmonic vibrations, each in one conformer. The entropy of modes under about 100 cm⁻¹ is damped by Grimme's formula. All the methods share these terms.", "rates": "Transition-state theory from the free reactants over each saddle, with Eckart's tunnelling. That is in series with their meeting, as hard spheres 5 Å across, and with the products' parting, by detailed balance with such a meeting (or for a single product, with its falling apart at kT/h). They're forward rates, in the limit of high pressure, with any complex in a steady state. An error of 10 kJ/mol changes one eightfold at 300 °C. The shared entropies' error can be tenfold too, and isn't in the spread."}, "known_errors": ["Against measurements on small molecules, ωB97M-V missed three of our five marks. Its reaction enthalpies are off by 7 kJ/mol on average (8%) in 27 cases with no transition metal, which passed, and by 20 (24%) in 14 with one, which missed. Its 16 rates of abstraction are off threefold on average, which passed. Its 12 other rates are off twentyfold, and their changes between like cases by 106%, which missed. The worst are its only two of transition metals: Ti(NMe2)4 with NH3 is ten million times too slow, for no known reason, and Fe(CO)4 with H2, which changes spin, 20,000 times too fast. Its 20 activation energies are off by 7 kJ/mol (42%), which missed. In that order CCSD(T), which lacks that Ti case, is off by 6%, 16%, elevenfold, eightfold and 21%. Four more cases have no calculated rate. Nearly all the rates are of silanes and germanes, and none is of Mo, W, Ru, Rh or Ir, nor of an exchange between centres, a silylation, an addition to an oxo or a transfer of O.", "In 47 random cases with a rate, most of them small, a separate search from other random starts gave one over ten times higher in 1 (2%), by 300,000 times, and over ten times lower in 2.", "DFT refines only the potential's lowest saddle for a stage, unless that fails. "], "molecules": {"TaCl5": {"spin": "singlet", "reacting_bonds": ["Ta–Cl 2.27 Å, order 1.22"], "charges_e": ["Ta +0.61"], "dipole_D": 0.0, "symmetry_number": 6}, "Zn(C2H5)2": {"spin": "singlet", "reacting_bonds": ["Zn–C 1.96 Å, order 0.97"], "charges_e": ["Zn +0.48"], "dipole_D": 0.13, "symmetry_number": 2}, "Ta(C2H5)Cl4": {"spin": "singlet", "reacting_bonds": ["Ta–C 2.13 Å, order 1.06"], "charges_e": ["Ta +0.62"], "dipole_D": 1.88, "symmetry_number": 1}, "Zn(C2H5)Cl": {"spin": "singlet", "reacting_bonds": ["Zn–Cl 2.11 Å, order 1.02"], "charges_e": ["Zn +0.50"], "dipole_D": 2.61, "symmetry_number": 1}}, "reaction_enthalpy_at_298_K_kJ_mol": {"ωB97M-V": -47.0, "PW6B95-D3(BJ)": -43.0, "PBE0-D3(BJ)": -43.2, "r²SCAN-D4": -38.3, "CCSD(T)": -43.3, "range": "8.7 kJ/mol, 20% of their mean size", "signs": "agree"}, "of_which_zero_point_kJ_mol": 2.5, "reaction_entropy_at_298_K_J_mol_K": 4.4, "ωB97M-V_reaction_free_energy_at_1_bar_kJ_mol": {"100 °C": -48.8, "200 °C": -49.5, "300 °C": -50.2, "400 °C": -50.8}, "paths": [{"whole_spin": "singlet", "tries": 80, "path": "The lowest found. A lower one may exist.", "stages": [{"no_barrier": "On the potential the free reactants can fall together into the products' complex with no barrier. ωB97X-D3(BJ) single points at 23 places on that approach, from +3 to -124 kJ/mol over those molecules in their lowest spins, show none over 4 kJ/mol, though one between two of them wouldn't show, and that functional and basis tend to bind more than ωB97M-V does."}], "lowest_complexes_found": [{"what": "the products' complex", "enthalpy_over_the_free_reactants_at_298_K_kJ_mol": {"ωB97M-V": -109.0, "PW6B95-D3(BJ)": -108.7, "PBE0-D3(BJ)": -101.0, "r²SCAN-D4": -96.6, "range": "12.4 kJ/mol, 12% of their mean size", "signs": "agree"}, "entropy_at_298_K_J_mol_K": -168.0, "parting": ["Ta–Cl 2.49 Å, order 0.69", "Zn–C 4.44 Å, order 0.00"], "forming": ["Ta–C 2.13 Å, order 1.10", "Zn–Cl 2.41 Å, order 0.43"], "other_bonds_between_the_two": ["Cl–Zn 2.42 Å, order 0.40", "Cl–Zn 2.47 Å, order 0.34"], "charge_on_the_first_reactants_atoms_e": -0.1}]}], "rates": {"no_saddle": "The methods enter only by the reaction's free energy, so their agreement says nothing of the rate's error.", "°C": [100, 200, 300, 400], "log10_rate_constant_cm3_per_molecule_and_s": {"hard spheres": [-9.6, -9.6, -9.5, -9.5]}, "ωB97M-V_log10_chance_per_collision": [0.0, 0.0, 0.0, 0.0], "ωB97M-V_limited_at_300_°C_by": "the reactants' meeting, so this is only a ceiling, and the need to line up can make the real rate far lower"}, "run_times": ["search over shapes, conformers and spins, with the learned potential OrbMol-v2, 4 runs (6 to 15 atoms): 19 to 51 s each on 4 vCPUs (AMD EPYC).", "ωB97X-D3(BJ) relaxations and vibrations, and single points in four functionals, in PySCF, 3 runs (6 to 15 atoms): 303 to 1,034 s each on 8 vCPUs (AMD EPYC).", "ωB97X-D3(BJ) relaxations and vibrations, and single points in four functionals, in PySCF (9 atoms): 205 s on 4 vCPUs (AMD EPYC).", "search for a reaction's path, with the learned potential OrbMol-v2 (21 atoms): 650 s on 16 vCPUs (AMD EPYC).", "ωB97X-D3(BJ) single points along a path, in PySCF (21 atoms): 1,087 s on 16 vCPUs (Intel Xeon).", "ωB97X-D3(BJ) relaxation of a complex, its vibrations, and single points in four functionals, in PySCF (21 atoms): 3,615 s on 16 vCPUs (AMD EPYC).", "CCSD(T) in a triple-zeta basis, and MP2 in that and a quadruple-zeta one, in PySCF, 3 runs (6 to 15 atoms): 460 to 1,979 s each on 16 vCPUs (AMD EPYC, Intel Xeon).", "CCSD(T) in a triple-zeta basis, and MP2 in that and a quadruple-zeta one, in PySCF (9 atoms): 350 s on 8 vCPUs (AMD EPYC)."]}